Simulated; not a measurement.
{"title": "Ordered monolayers of R–COOH (R = benzyl) on bare Ru(0001)", "method": "Plane-wave PAW DFT in VASP 6.6.1, at 0 K with no vibrations. rev-vdW-DF2 relaxed the structures, and r²SCAN+rVV10, optB88-vdW and BEEF-vdW are single points on those. The three vdW-DFs use VASP's recommended PAW datasets at 500 eV, and r²SCAN+rVV10 harder ones at 600 eV. The single points have real-space projectors, a dipole correction and on a metal a finer mesh of k-points than the relaxations. Smearing is Gaussian, of 0.15 eV on a metal and otherwise 0.03, and energies are extrapolated to none. At each density, rigid molecules with extended chains were packed from random starts, the learned potential PET-MAD-S with D3 relaxed and varied the best of those, and DFT relaxed the lowest few. The free molecule is the lowest of up to four conformers, with its chain extended. Further searches started with a ring lying flat on the face, and at each density also with an upright molecule beside it. That one had to stay bound to the face.", "known_errors": "This kind of calculation missed our marks against measured monolayers, each of which was compared at its measured density, or else at the one with the lowest energy per molecule. For 33 layers the change of work function was off by 0.5 to 0.6 eV (69 to 87%, by the functional), mostly too negative, which is about as poor as guessing one value. Only 8 of those were measured from a clean face, and there rev-vdW-DF2 was off by 0.4 eV (56%). The tilts of 22 were off by 23° (109%), mostly too large. The thicknesses of 13 were off by 18%, and the densities of 18 by 19%, both mostly too small. The energies are unchecked. A second, harder search of 55 random layers found a packing over 0.1 eV lower for 3 of them, by up to 0.3 eV (16%). It moved their changes of work function, which depend strongly on the packing, by about 0.14 eV (12%) on average, and by up to 1.6 eV. Finer k-points moved 16 layers' energies by at most 0.02 eV (0.3% on average). The layer is a perfect crystal with at most three molecules in its cell, on a flat face. So small a cell can space the heads unevenly, which overstates a layer's crowding. A real layer has disordered chains, domains and pinholes, and may rebuild the face, as thiolates do on Cu, Ag and Au by binding adatoms. The search started from the stated form of the head, with acidic protons free to move, so another form may be lower. No barrier to forming the layer, or to its falling apart, was calculated. The energies leave out the entropy that a gas loses on binding, and any solvent, so they don't by themselves say which density forms. ", "face": {"name": "bare Ru(0001)", "made": "The slab was cut from the bulk crystal, with 4 atomic layers. The lowest 2 are held at the bulk's places. It keeps the lattice constants of r²SCAN+rVV10, and was relaxed again in each layer's own cell."}, "molecule": {"formula": "C₈H₈O₂", "smiles": "OC(=O)Cc1ccccc1", "R": "benzyl"}, "equation": "R–COOH → RCOO* + ½ H₂", "notation": "* marks what is on the face, and a negative energy is downhill from the clean face and the gas. A tilt is from the face's normal, and the thickness runs from the clean face's highest atom to each molecule's highest, both other than H, and is averaged over the cell's molecules. The change of work function is that of the vacuum level over the face, against that under the slab.", "layers": [{"molecules_per_nm²": 4.54, "area_per_molecule_Å²": 22.0, "molecules_in_the_cell": 2, "k_points": "7×7", "energy_of_the_equation_per_molecule_eV": {"rev-vdW-DF2": -1.65, "r²SCAN+rVV10": -1.89, "optB88-vdW": -1.89, "BEEF-vdW": -0.99}, "energy_per_area_in_rev-vdW-DF2_eV_per_nm²": -7.5, "change_of_work_function_eV": {"rev-vdW-DF2": -1.39, "r²SCAN+rVV10": -1.38, "optB88-vdW": -1.33, "BEEF-vdW": -1.21}, "work_function_of_the_clean_slab_eV": {"rev-vdW-DF2": 5.38, "r²SCAN+rVV10": 5.16, "optB88-vdW": 5.32, "BEEF-vdW": 5.23}, "tilt_of_each_tail_degrees": [45, 66], "thickness_Å": 7.1, "each_molecule's_bonds_to_the_face_Å": ["O–Ru 2.08, O–Ru 2.10", "O–Ru 2.08, O–Ru 2.11"], "packings_relaxed_with_the_potential": 80, "DFT's_other_packings_above_it_eV_per_molecule": [0.01, 0.01]}, {"molecules_per_nm²": 3.97, "area_per_molecule_Å²": 25.2, "molecules_in_the_cell": 2, "k_points": "4×9", "energy_of_the_equation_per_molecule_eV": {"rev-vdW-DF2": -1.92, "r²SCAN+rVV10": -2.16, "optB88-vdW": -2.14, "BEEF-vdW": -1.34}, "energy_per_area_in_rev-vdW-DF2_eV_per_nm²": -7.6, "change_of_work_function_eV": {"rev-vdW-DF2": -1.35, "r²SCAN+rVV10": -1.33, "optB88-vdW": -1.29, "BEEF-vdW": -1.18}, "work_function_of_the_clean_slab_eV": {"rev-vdW-DF2": 5.34, "r²SCAN+rVV10": 5.17, "optB88-vdW": 5.32, "BEEF-vdW": 5.24}, "tilt_of_each_tail_degrees": [56, 56], "thickness_Å": 7.0, "each_molecule's_bonds_to_the_face_Å": ["O–Ru 2.08, O–Ru 2.09", "O–Ru 2.08, O–Ru 2.09"], "packings_relaxed_with_the_potential": 80, "DFT's_other_packings_above_it_eV_per_molecule": [0.08, 0.15, 0.16]}, {"molecules_per_nm²": 3.17, "area_per_molecule_Å²": 31.5, "molecules_in_the_cell": 2, "k_points": "5×6", "energy_of_the_equation_per_molecule_eV": {"rev-vdW-DF2": -2.44, "r²SCAN+rVV10": -2.72, "optB88-vdW": -2.45, "BEEF-vdW": -1.39}, "energy_per_area_in_rev-vdW-DF2_eV_per_nm²": -7.7, "change_of_work_function_eV": {"rev-vdW-DF2": -1.45, "r²SCAN+rVV10": -1.44, "optB88-vdW": -1.4, "BEEF-vdW": -1.26}, "work_function_of_the_clean_slab_eV": {"rev-vdW-DF2": 5.33, "r²SCAN+rVV10": 5.17, "optB88-vdW": 5.32, "BEEF-vdW": 5.23}, "tilt_of_each_tail_degrees": [104, 68], "thickness_Å": 4.5, "each_molecule's_bonds_to_the_face_Å": ["O–Ru 2.13, O–Ru 2.15, C–Ru 2.18, C–Ru 2.19, C–Ru 2.20, C–Ru 2.27, C–Ru 2.36, C–Ru 2.36", "O–Ru 2.10, O–Ru 2.15"], "packings_relaxed_with_the_potential": 64, "doubts": ["Some of these results are doubtful; see the notes after them."], "notes_on_the_results": {"doubts": ["A ring has leant over, and binds the metal through its own carbons, so its values are unlike an upright layer's, which in BEEF-vdW is often the lower."]}}], "between_the_densities": {"molecules_per_nm²_with_the_lowest_energy_per_molecule": {"rev-vdW-DF2": 3.17, "r²SCAN+rVV10": 3.17, "optB88-vdW": 3.17, "BEEF-vdW": 3.17}, "one_density_is_within_0.05_eV_of_the_lowest_in_every_method": true, "energy_of_each_added_molecule_eV": {"from 3.17 to 3.97 per nm²": {"rev-vdW-DF2": 0.2, "r²SCAN+rVV10": 0.1, "optB88-vdW": -0.9, "BEEF-vdW": -1.1}, "from 3.97 to 4.54 per nm²": {"rev-vdW-DF2": 0.2, "r²SCAN+rVV10": -0.1, "optB88-vdW": -0.1, "BEEF-vdW": 1.5}}, "note": "An added molecule's energy is a small difference between two layers, which magnifies their errors several times."}, "structure_of_one_layer": {"molecules_per_nm²": 3.17, "cell_Å": [[-8.091, -4.671, 0.0], [1.348, -7.007, 0.0], [0.0, 0.0, 36.0]], "atoms_Å": ["Ru -5.39 -7.79 1.00 held", "Ru -4.05 -8.56 3.13 held", "Ru -5.38 -7.79 5.29", "Ru -4.02 -8.59 7.35", "Ru -6.74 -5.45 1.00 held", "Ru -5.39 -6.23 3.13 held", "Ru -6.74 -5.44 5.29", "Ru -5.43 -6.26 7.37", "Ru -4.05 -5.45 1.00 held", "Ru -2.70 -6.23 3.13 held", "Ru -4.05 -5.45 5.28", "Ru -2.70 -6.27 7.36", "Ru -5.39 -3.11 1.00 held", "Ru -4.05 -3.89 3.13 held", "Ru -4.04 -10.13 5.28", "Ru -3.97 -3.94 7.37", "Ru -1.35 -5.45 1.00 held", "Ru 0.00 -6.23 3.13 held", "Ru -1.35 -5.46 5.23", "Ru -0.03 -6.21 7.34", "Ru -2.70 -3.11 1.00 held", "Ru -1.35 -3.89 3.13 held", "Ru -2.70 -3.12 5.25", "Ru -1.31 -3.85 7.34", "Ru -2.70 -7.79 1.00 held", "Ru -2.70 -1.56 3.13 held", "Ru -2.70 -7.80 5.27", "Ru -1.35 -8.58 7.29", "Ru 0.00 -3.11 1.00 held", "Ru -6.74 -8.56 3.13 held", "Ru 0.02 -3.11 5.26", "Ru -6.75 -8.57 7.30", "Ru -1.35 -0.78 1.00 held", "Ru 0.00 -1.56 3.13 held", "Ru -0.00 -7.79 5.25", "Ru -0.01 -1.53 7.34", "Ru -6.74 -10.12 1.00 held", "Ru -6.74 -3.89 3.13 held", "Ru -6.74 -10.13 5.28", "Ru -5.37 -10.88 7.36", "O -5.08 -1.88 9.44", "C -5.30 -3.11 9.75", "O -6.40 -3.73 9.48", "C -4.19 -3.85 10.48", "C -3.11 -4.43 9.52", "C -1.83 -3.71 9.47", "C -0.56 -4.39 9.41", "C -0.44 -5.85 9.45", "C -1.70 -6.56 9.47", "C -2.97 -5.90 9.51", "H -4.62 -4.68 11.06", "H -3.71 -3.15 11.18", "H -1.81 -2.68 9.83", "H 0.33 -3.83 9.72", "H 0.43 -6.28 9.96", "H -1.69 -7.62 9.77", "H -3.81 -6.49 9.87", "O -9.38 0.93 9.43", "C -8.27 0.77 10.04", "O -7.16 0.51 9.47", "C -8.32 0.80 11.56", "C -8.51 -0.58 12.14", "C -7.44 -1.49 12.16", "C -7.62 -2.77 12.67", "C -8.86 -3.17 13.15", "C -9.94 -2.28 13.13", "C -9.76 -0.99 12.62", "H -9.16 1.46 11.85", "H -7.38 1.24 11.94", "H -6.47 -1.18 11.75", "H -6.77 -3.46 12.69", "H -9.00 -4.18 13.56", "H -10.91 -2.59 13.51", "H -10.60 -0.29 12.61"]}, "run_times": ["rev-vdW-DF2 relaxation of a molecule in VASP, with the learned potential PET-MAD-S choosing the steps, 2 runs (18 atoms): 328 to 359 s each on 32 vCPUs (AMD EPYC).", "single points of a molecule in VASP, in rev-vdW-DF2, optB88-vdW, BEEF-vdW (18 atoms): 261 s on 32 vCPUs (Intel Xeon).", "single points of a molecule in VASP, in r²SCAN+rVV10 (18 atoms): 386 s on 32 vCPUs (AMD EPYC).", "rev-vdW-DF2 relaxation of a molecule in VASP, with the learned potential PET-MAD-S choosing the steps (2 atoms): 160 s on 8 vCPUs (AMD EPYC).", "single points of a molecule in VASP, in rev-vdW-DF2, optB88-vdW, BEEF-vdW (2 atoms): 206 s on 8 vCPUs (AMD EPYC).", "single points of a molecule in VASP, in r²SCAN+rVV10 (2 atoms): 183 s on 8 vCPUs (AMD EPYC).", "search over packings with the learned potential PET-MAD-S and D3, 5 runs (62 to 74 atoms): 234 to 863 s each on 32 vCPUs (AMD EPYC, Intel Xeon).", "rev-vdW-DF2 relaxation in VASP, with the learned potential PET-MAD-S choosing the steps, 8 runs (62 to 74 atoms): 954 to 6,157 s each on 32 vCPUs (AMD EPYC, Intel Xeon).", "rev-vdW-DF2 relaxation in VASP, with the learned potential PET-MAD-S choosing the steps, 13 runs (20 to 40 atoms): 989 to 2,908 s each on 16 vCPUs (AMD EPYC, Intel Xeon).", "single points in VASP, in rev-vdW-DF2, optB88-vdW, BEEF-vdW, 6 runs (62 to 74 atoms): 3,479 to 7,317 s each on 32 vCPUs (AMD EPYC, Intel Xeon).", "single points in VASP, in rev-vdW-DF2, optB88-vdW, BEEF-vdW, 6 runs (28 to 40 atoms): 4,227 to 9,970 s each on 16 vCPUs (AMD EPYC, Intel Xeon).", "single points in VASP, in r²SCAN+rVV10, 6 runs (28 to 74 atoms): 3,681 to 9,914 s each on 32 vCPUs (AMD EPYC, Intel Xeon).", "single points in VASP, in rev-vdW-DF2, with spin, 3 runs (62 to 74 atoms): 1,268 to 3,170 s each on 32 vCPUs (AMD EPYC).", "search over packings with the learned potential PET-MAD-S and D3, 2 runs (37 atoms): 190 to 196 s each on 16 vCPUs (AMD EPYC, Intel Xeon)."]}